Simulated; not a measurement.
{"formula": "Mg2Pd2In", "space_group": "R-3m", "property": "orbital make-up of the electronic states", "method": {"name": "r²SCAN, with Löwdin's projections of the states", "program": "our DFT code", "known_error": "In our tests on 61 crystals, our DFT code and VASP agreed within 0.05 eV on a centre and 1 point on a share nine times in ten, but another choice of orbitals often changes a share by 10 to 60% of itself, and typically moves a centre by 0.1 eV, or by 0.3 for an early metal's d and 0.7 for a metal's p."}, "notes": ["Our DFT code projects the states on free atoms' orbitals, made orthogonal by Löwdin's method, and our own script averages over energy, so counts and shares are approximate.", "A shell's centre is the mean energy of the middle 80% of its filled states, over all its element's atoms, and its marks are the means around their 10% and 90% points. Its count includes its share of the bonds, so a formally empty shell has one too.", "Energies are from the Fermi level, and states are counted down to −12 eV, or −17 for In 5s and In 5p. A shell may have gaps between its marks, so its centre is a mean and needn't be a level. Weight in a distant band can pull a mark far out, and the centre too.", "Densities of states are of both spins, and are converged to about 5%, except beside narrow peaks and in dips. Those at the Fermi level are averaged over about 0.1 eV, so beside a steep edge they take in its tail.", "The rest of the states lies in shells that aren't named, such as most elements' outer s, or in no orbital, as between the atoms. Most metals' empty p shells aren't projected on, so their neighbours' counts and shares take in part of that weight.", "These states are calculated without spin–orbit coupling, which would split In 5p."], "structure": {"cell": {"a": 4.529, "c": 14.614}, "sites": [["Mg", "6c", 0, 0, 0.2142], ["Pd", "6c", 0, 0, 0.4031], ["In", "3a", 0, 0, 0]], "relaxed_in": "r²SCAN", "starting_structure": "a guess, made by putting other elements into a known structure and scaling its cell"}, "values": {"filled_shells": {"Pd 4d": {"electrons_per_atom": 9.5, "centre_eV": -3.19, "lower_mark_eV": -4.4, "upper_mark_eV": -1.9}, "In 5s": {"electrons_per_atom": 1.4, "centre_eV": -6.03, "lower_mark_eV": -8.1, "upper_mark_eV": -1.4}, "In 5p": {"electrons_per_atom": 2.8, "centre_eV": -3.16, "lower_mark_eV": -5.5, "upper_mark_eV": -0.4}}, "states_at_the_fermi_level_per_eV_per_atom": 0.34, "mean_states_per_eV_per_atom_in_ranges_from_the_fermi_level": {"−1.5 to 0 eV": 0.34, "−0.3 to 0 eV": 0.37, "0 to 0.3 eV": 0.32, "0 to 1.5 eV": 0.27}, "shares_at_the_fermi_level_percent": {"In 5p": 42, "Pd 4d": 26, "In 5s": 3, "the rest": 28}, "states_at_the_fermi_level_per_eV_per_atom_of_its_element": {"Pd 4d": 0.22, "In 5s": 0.057, "In 5p": 0.72}}, "ground_state": {"method": "r²SCAN", "program": "our DFT code", "energy_above_hull_meV_per_atom": 28, "magnetic_order": "none"}, "notes_on_the_results": {"notes": ["Within 1.5 eV of the Fermi level the density of states, per eV and atom and averaged over about 0.1 eV, is highest (0.46) at the lower end of that range. Within 1.5 eV of the Fermi level it is lowest (0.18) at the upper end of that range.", "The remaining notes are on the crystal's structure and ground state.", "The crystal's relaxation began in space group C2/c with 10 atoms in the primitive cell, and ended within 0.03 Å of the higher symmetry of space group R-3m."]}, "run_times": {"this_property": ["Our DFT code, r²SCAN single point with density of states (5 atoms, 9×9×9 k-mesh, 17×17×17 k-mesh for the density of states): 6 s on 16 vCPUs (AMD EPYC)."]}}